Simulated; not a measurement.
{"formula": "Zr3SnO4F6", "space_group": "Fm-3m", "property": "Raman spectrum", "method": {"name": "harmonic modes at Γ, from force constants, Born charges and Raman tensors by perturbation theory in r²SCAN, with Placzek's formula for a powder's areas at 532 nm and 300 K, off resonance", "program": "The DFT code, with our own scripts for the modes, their symmetries and their areas", "known_error": "In our tests on 40 insulators, half of 110 measured Raman lines were met within 1.4%, and nine in ten within 7%; none of those crystals had an imaginary mode at Γ."}, "notes": ["Strongest means of largest area. Widths aren't calculated, and a narrow line may stand taller.", "A mode whose frequency is imaginary or zero has no Raman strength.", "Only a few kinds of bond are examined in naming a mode's motion, so it may also stretch others.", "A negative frequency is an imaginary one.", "The values leave out spin–orbit coupling.", "The remaining notes are on the crystal's structure and ground state.", "The gap in r²SCAN is typically 20 to 30% too narrow, by our tests."], "caution": "Some of these results are doubtful; see the notes after them.", "values": {"lines_allowed_by_symmetry": 13, "strongest_line_cm-1": null, "strongest_line_percent_of_area": null, "strongest_line_efficiency_1e-9_per_cm_per_sr": null, "total_efficiency_1e-9_per_cm_per_sr": null, "lines": [{"frequency_cm-1": -22, "symmetry": "T2g", "area_percent_of_strongest": null, "kinetic_energy_and_motion": "Sn 95%"}, {"frequency_cm-1": 174, "symmetry": "Eg", "area_percent_of_strongest": null, "kinetic_energy_and_motion": "Zr 96%"}, {"frequency_cm-1": 185, "symmetry": "T2g", "area_percent_of_strongest": null, "kinetic_energy_and_motion": "O 69%, Zr 28%"}, {"frequency_cm-1": 222, "symmetry": "T2g", "area_percent_of_strongest": null, "kinetic_energy_and_motion": "F 86%"}, {"frequency_cm-1": 222, "symmetry": "Eg", "area_percent_of_strongest": null, "kinetic_energy_and_motion": "F 97%"}, {"frequency_cm-1": 309, "symmetry": "A1g", "area_percent_of_strongest": null, "kinetic_energy_and_motion": "Zr 61%, F 35%"}, {"frequency_cm-1": 349, "symmetry": "T2g", "area_percent_of_strongest": null, "kinetic_energy_and_motion": "F 98%"}, {"frequency_cm-1": 370, "symmetry": "A1g", "area_percent_of_strongest": null, "kinetic_energy_and_motion": "F 62%, Zr 37%"}, {"frequency_cm-1": 380, "symmetry": "T2g", "area_percent_of_strongest": null, "kinetic_energy_and_motion": "Zr 56%, O 28%"}, {"frequency_cm-1": 431, "symmetry": "Eg", "area_percent_of_strongest": null, "kinetic_energy_and_motion": "F 89%; stretches Zr–F"}, {"frequency_cm-1": 531, "symmetry": "T2g", "area_percent_of_strongest": null, "kinetic_energy_and_motion": "O 97%; stretches Zr–O"}, {"frequency_cm-1": 537, "symmetry": "A1g", "area_percent_of_strongest": null, "kinetic_energy_and_motion": "O 96%"}, {"frequency_cm-1": 660, "symmetry": "Eg", "area_percent_of_strongest": null, "kinetic_energy_and_motion": "O 86%; stretches Zr–O"}], "optical_modes_by_where_symmetry_allows_them": {"Raman": "3A1g + 4Eg + 6T2g", "infrared": "7T1u", "neither Raman nor infrared": "A2g + 2A2u + 2Eu + 4T1g + 4T2u"}, "mean_electronic_permittivity": 4.22}, "structure": {"cell": {"a": 10.917}, "sites": [["Zr", "24e", 0.2764, 0, 0], ["Sn", "8c", 0.25, 0.25, 0.25], ["O", "32f", 0.3831, 0.3831, 0.3831], ["F", "48h", 0, 0.1639, 0.1639]], "relaxed_in": "r²SCAN", "starting_structure": "a guess, made by putting other elements into another crystal's structure, and relaxing or resizing it with learned potentials"}, "ground_state": {"method": "r²SCAN", "program": "dft", "energy_above_hull_meV_per_atom": 0, "magnetic_order": "none"}, "notes_on_the_results": {"notes": ["By the unsettled areas, the line of largest area above 50 cm⁻¹, at 537 cm⁻¹ and of symmetry A1g, has an efficiency of 198 × 10⁻⁹ per cm and steradian, and 36% of the area of all the lines above 50 cm⁻¹. Together, they have 547 × 10⁻⁹ per cm and steradian.", "The line at 531 cm⁻¹ is 73% as strong as the strongest, so the calculation's error could make them change places.", "No strongest line or area counts as a value, since the structure is unstable as calculated.", "In the vibration at 537 cm⁻¹, with the largest move of an atom taken as 0.1 Å, the first-order changes of length include +0.03 Å for Zr–O (2.15 Å long).", "An imaginary frequency means that in r²SCAN the crystal would distort along that vibration. Moving the atoms along the vibration at 22i cm⁻¹ would lower the space group to R-3m or Immm, or further, depending on how its components are combined.", "Its harmonic spectrum, by frozen waves, has a mode of 87i cm⁻¹ at X, so the crystal may distort at 0 K, and all of this is for the undistorted structure."]}, "run_times": {"this_property": ["r²SCAN DFPT Γ-point phonons, permittivity and Born charges with their ground state (28 atoms, 3×3×3 k-mesh, further k-points of its own for the field's response): 78 s on 16 vCPUs (Intel Xeon).", "r²SCAN DFPT Γ-point phonons with their ground state (28 atoms, 5×5×5 k-mesh): 3.5 min on 16 vCPUs (Intel Xeon).", "r²SCAN DFPT Raman tensors and χ⁽²⁾ with their ground state (28 atoms, 2×2×2 k-mesh, 3×3×3 k-mesh for the density and further k-points of its own for the field's response): 1.7 min on 16 vCPUs (Intel Xeon).", "Together these used 1.7 vCPU-hours."]}}